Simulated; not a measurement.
{"series": "Pairs of Se on a site of As with a defect on a site of Ga in zinc-blende GaAs, at the charge 0", "what_changes": "the partner", "about": "These values are gathered from the members' own records, and the series may have further members that aren't given here. A pair of members is compared in the methods that have both. The methods disagree on it if two put it in opposite orders, each by more than any stated margin, and it's otherwise too close to tell if one is within that margin. Signs are counted likewise. A percentage is null where the mean size is within the margin. Agreement between methods doesn't show that they're right.", "quantities": [{"quantity": "the relaxation volume, in Å³", "methods_and_checks": ["Plane-wave PAW DFT, from supercells' stresses, with each method on its own lattice. Against measurements, and as a share of their mean size, HSE06 missed the volumes of 12 dopants in Si, Ge, GaAs and diamond by 20% on average, the pressure shifts of 16 levels in Si, Ge, GaAs and InP by 19%, and the traceless dipoles of 6 defects in Si and diamond by 26%, with every clear sign right. Most of those levels' shifts are largely the band's own. No other host was checked, and so no oxide or nitride."], "members": [{"member": "Be on a site of Ga", "HSE06": -10.8, "DD-r²SCAN": -9.8, "r²SCAN": -10.0}, {"member": "Cu on a site of Ga", "HSE06": -2.6, "DD-r²SCAN": -3.0, "r²SCAN": -3.4}, {"member": "Mg on a site of Ga", "HSE06": 8.6, "DD-r²SCAN": 8.8, "r²SCAN": 8.9}, {"member": "Zn on a site of Ga", "HSE06": 1.8, "DD-r²SCAN": 1.4, "r²SCAN": 1.3}, {"member": "a vacancy of Ga", "HSE06": -10.1, "DD-r²SCAN": -10.0, "r²SCAN": -11.0}], "agreement": {"margin": 0.7, "all methods": {"on_each_member's_sign": {"agree": 5, "disagree": 0}, "on_each_pair's_order": {"agree": 9, "disagree": 0, "too_close_to_tell": 1}}, "DD-r²SCAN against HSE06": {"on_each_member's_sign": {"agree": 5, "disagree": 0}, "on_each_pair's_order": {"agree": 9, "disagree": 0, "too_close_to_tell": 1}, "mean_difference": 0.1, "mean_absolute_difference_as_percent_of_the_mean_size": 6.2, "mean_absolute_difference_in_changes_between_members_as_percent_of_their_mean_size": 6.7}, "r²SCAN against HSE06": {"on_each_member's_sign": {"agree": 5, "disagree": 0}, "on_each_pair's_order": {"agree": 9, "disagree": 0, "too_close_to_tell": 1}, "mean_difference": -0.22, "mean_absolute_difference_as_percent_of_the_mean_size": 9.7, "mean_absolute_difference_in_changes_between_members_as_percent_of_their_mean_size": 8.9}}}]}